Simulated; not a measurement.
{"material": "P6/mmm TaB₂(0001) on P6₃/mmc InSe(0001)", "family": "metals on semiconductors and insulators", "design": {"substrate": "InSe", "film": "TaB2", "fit": 1}, "method": "One abrupt interface between two stoichiometric slabs in vacuum, at 0 K, with the film strained to the substrate. Indices are on the axes of each space group's standard setting. Each crystal was relaxed beforehand in r²SCAN+rVV10 in VASP. The learned potential PET-MAD ranked its faces and endings, and with D3 chose the arrangement, and but for magnetic metals and some other magnets set the film's thinning and inner displacements and each slab's far face, which DFT holds as they are. r²SCAN+rVV10 in our DFT code (PAW, 480 eV, dipole correction) relaxed up to 6 Å on each side of the interface, and the same atoms of each slab alone, for up to three pairs of endings. The values are those of the pair with the highest work of separation less the cost of its two cuts, which is the potential's less what the bare slabs gain in DFT. Band edges are those of the unstrained bulk crystals in HSE06, plus any spin–orbit shift from r²SCAN in VASP, lined up by the atoms' potentials in each slab's middle, and followed to the interface along any field there.", "check_against_measurements": {"summary": "The barriers were compared with published measurements on 249 pairs, whatever face was measured and with a pair's two barriers related by its measured gap, and were 0.45 eV off for electrons and 0.53 for holes (root mean square), with the largest misses on wide gaps. Their differences between two substrates under one metal beat predicting none, though for electrons only narrowly without the gaps of over 5 eV, but those between two metals on one substrate didn't: they were 0.44 eV off against 0.38, though 70% of those measured at 0.2 eV or more had the right sign. The works were compared with those of 62 pairs, mostly from liquid drops on ceramics or glass and then raised by 28% (the median by which the solid metals' calculated surface energies exceed their liquids' measured surface tensions), and were 0.76 J/m² too high on average, most of all on nitrides, SiC and diamond, and their differences were worse than predicting none (1.04 against 0.54 J/m²). The dipole is unchecked. Where two metals' barriers were calculated to differ by 0.65 eV or more, the measured difference was typically a third of that, so a ranking of metals is the calculation's, and may not hold in real contacts. The 25 electron barriers that were calculated at 0.6 eV or less, with 1.5 eV or more for holes, were 0.5 eV too low on average. About a fifth of the library was added after this comparison: most of its magnets, ordered alloys and semimetals, every crystal of over 24 atoms, and those with Pr, Nd or a noble gas. Eleven electron barriers with those metals, seven of them Cr's, were then 0.77 eV off, or 0.43 without Cr on BN, which was 2.2 eV too low. Three more were stopped unfinished.", "properties": {"electron barrier": {"bar": "missed, with an error in a change of substrate of 0.63 eV, against a bar of 0.40 and 1.31 for predicting no change", "least_change_taken_as_resolved": "0.65 eV"}, "hole barrier": {"bar": "missed, with an error in a change of substrate of 0.80 eV, against a bar of 0.40 and 1.71 for predicting no change", "least_change_taken_as_resolved": "0.8 eV"}}, "failed": {"a barrier's change between two metals on one substrate": "an error of 0.44 eV, against a bar of 0.40 and 0.38 for predicting no change", "work of separation": "an error in a change of 1.04 J/m², against a bar of 0.45 and 0.54 for predicting no change"}}, "known_limit": "Against measurements of liquid metals on crystals with a gap, this method's works of separation did worse than predicting no change. They are those of ideal, clean faces, and can be many times the measured ones, above all on diamond, SiC and nitrides.", "warnings": ["Nothing tests how far the two crystals would react in time, or whether this interface could be grown. Other faces, endings or oxygen contents can give very different values."], "caution": "Some of these results are doubtful; see the notes after them.", "substrate": {"formula": "InSe", "space_group": "P6_3/mmc", "lattice_lengths_A": [4.026, 4.026, 16.911], "face": "(0001)", "cells_in_the_ending": 1, "outer_planes_before_relaxing": "Se, In at 1.3 Å", "on_the_relaxed_bare_face": "each element's outermost atom lies at a depth of 0.0 Å for Se and 1.3 Å for In", "hse06_gap_eV": 1.12, "r2scan_rvv10_gap_without_spin_orbit_coupling_eV": 0.81, "spin_orbit_coupling_included": true, "bare_ionisation_energy_eV": 5.69, "bare_electron_affinity_eV": 4.57}, "film": {"formula": "TaB2", "space_group": "P6/mmm", "lattice_lengths_A": [3.082, 3.082, 3.31], "face": "(0001)", "cells_in_the_ending": 1, "outer_planes_before_relaxing": "Ta, B₂ at 1.7 Å", "on_the_relaxed_bare_face": "each element's outermost atom lies at a depth of 0.0 Å for Ta and 1.5 Å for B", "note": "The lattice lengths are the unstrained crystal's, and the bare levels the strained film's.", "bare_work_function_eV": 4.92}, "fit": "7 cells of TaB₂(0001) on 4 of InSe(0001), with [1-540] along [11-20], in 56.1 Å² and 132 atoms; the film is strained by −1.3% and −1.3% in the plane and +1.2% along its normal", "values": {"electron_barrier_eV": 0.52, "hole_barrier_eV": 0.6, "work_of_separation_J_per_m2": 1.87, "shortest_distance_across_A": 2.51, "interface_dipole_eV": -0.17}, "standard_errors": {}, "definitions": {"electron_barrier_eV": "The substrate's conduction edge less the Fermi level.", "hole_barrier_eV": "The Fermi level less the substrate's valence edge.", "work_of_separation_J_per_m2": "The energy to part the interface into two relaxed slabs, with the film still strained.", "shortest_distance_across_A": "The shortest distance between an atom of the substrate and one of the film.", "interface_dipole_eV": "How far joining raises the film's levels against the substrate's, from where a common vacuum level puts them."}, "search": ["the learned potential PET-MAD, with D3's dispersion, relaxed 32 placings of 2 pairs of endings, and has a work of separation of 1.99 J/m² for this one", "InSe ends, before relaxing and in one cell of its face, in Se, In at 1.3 Å", "TaB₂ ends, before relaxing and in one cell of its face, in Ta, B₂ at 1.7 Å"], "other_endings": [], "bonding": "shortest distance across 2.51 Å (Ta–Se, the film's atom first); contacts within 1.17 times their covalent radii and 0.7 Å of both atoms' shortest: Ta–Se 21.4 per nm² at 2.51–2.75 Å", "structure": {"cell_A": [[8.051, 0.0, 0.0], [-4.026, 6.973, 0.0], [0.0, 0.0, 50.4]], "symbols": "Se In In Se Se In In Se Se In In Se Se In In Se Se In In Se Se In In Se Se In In Se Se In In Se Se In In Se Se In In Se Se In In Se Se In In Se B B Ta B B Ta B B Ta B B Ta B B Ta B B Ta B B Ta B B Ta B B Ta B B Ta B B Ta B B Ta B B Ta B B Ta B B Ta B B Ta B B Ta B B Ta B B Ta B B Ta B B Ta B B Ta B B Ta B B Ta B B Ta B B Ta B B Ta B B Ta", "substrate_atoms": 48, "positions_from_the_learned_potential_A": [[0.01, 2.33, 7.0], [2.02, 1.17, 8.27], [2.01, 1.16, 11.06], [0.0, 2.32, 12.33], [2.01, 1.16, 15.46], [0.0, 2.32, 16.73], [0.0, 2.32, 19.52], [2.01, 1.16, 20.79], [0.0, 2.32, 23.92], [2.01, 1.17, 25.24], [4.02, 2.37, 27.53], [1.77, 3.08, 29.93], [-2.01, 5.82, 7.0], [0.01, 4.66, 8.27], [0.0, 4.65, 11.06], [-2.01, 5.81, 12.33], [0.0, 4.65, 15.46], [-2.01, 5.81, 16.73], [-2.01, 5.81, 19.52], [0.0, 4.65, 20.79], [-2.01, 5.81, 23.92], [0.0, 4.65, 25.23], [2.04, 5.84, 27.37], [0.4, 6.43, 29.94], [4.03, 2.33, 7.0], [6.04, 1.17, 8.27], [6.04, 1.16, 11.06], [4.03, 2.32, 12.33], [6.04, 1.16, 15.46], [4.03, 2.32, 16.73], [4.03, 2.32, 19.52], [6.04, 1.16, 20.79], [4.03, 2.32, 23.92], [6.03, 1.16, 25.23], [0.0, 2.32, 27.4], [4.96, 4.1, 29.93], [2.02, 5.82, 7.0], [4.03, 4.66, 8.27], [4.03, 4.65, 11.06], [2.01, 5.81, 12.33], [4.03, 4.65, 15.46], [2.01, 5.81, 16.73], [2.01, 5.81, 19.52], [4.03, 4.65, 20.79], [2.01, 5.81, 23.92], [4.04, 4.64, 25.25], [-1.92, 5.86, 27.49], [7.58, 0.45, 29.93], [0.66, 6.41, 43.4], [4.11, 1.09, 43.4], [5.83, 0.76, 41.75], [0.65, 6.41, 40.09], [4.1, 1.09, 40.09], [5.83, 0.76, 38.43], [0.66, 6.41, 36.76], [4.11, 1.09, 36.76], [5.83, 0.76, 35.07], [0.65, 6.42, 33.45], [4.1, 1.1, 33.44], [5.83, 0.74, 31.85], [2.38, 1.43, 43.4], [1.81, 3.08, 43.4], [3.53, 2.75, 41.75], [2.38, 1.43, 40.09], [1.8, 3.09, 40.09], [3.53, 2.76, 38.43], [2.38, 1.43, 36.76], [1.81, 3.09, 36.76], [3.53, 2.76, 35.07], [2.37, 1.43, 33.45], [1.82, 3.09, 33.44], [3.54, 2.77, 31.85], [-2.22, 5.41, 43.4], [1.23, 0.1, 43.4], [-1.07, 6.74, 41.75], [-2.22, 5.41, 40.09], [1.23, 0.1, 40.09], [-1.07, 6.74, 38.43], [-2.22, 5.41, 36.76], [1.23, 0.1, 36.76], [-1.07, 6.74, 35.09], [-2.22, 5.41, 33.46], [1.21, 0.1, 33.46], [-1.08, 6.74, 31.96], [0.08, 3.42, 43.4], [-0.49, 5.08, 43.4], [1.23, 4.74, 41.75], [0.08, 3.42, 40.09], [-0.5, 5.08, 40.09], [1.23, 4.75, 38.43], [0.08, 3.42, 36.76], [-0.5, 5.08, 36.76], [1.24, 4.75, 35.07], [0.1, 3.41, 33.46], [-0.49, 5.08, 33.46], [1.18, 4.73, 31.86], [7.56, 0.43, 43.4], [-1.07, 2.09, 43.4], [0.66, 1.76, 41.75], [7.56, 0.43, 40.09], [-1.07, 2.09, 40.09], [0.66, 1.76, 38.43], [7.56, 0.43, 36.76], [-1.07, 2.09, 36.76], [0.66, 1.76, 35.08], [7.54, 0.43, 33.44], [-1.06, 2.08, 33.45], [0.66, 1.76, 31.87], [2.96, 4.41, 43.4], [2.38, 6.07, 43.4], [4.11, 5.74, 41.75], [2.95, 4.42, 40.09], [2.38, 6.07, 40.09], [4.11, 5.74, 38.43], [2.96, 4.42, 36.76], [2.38, 6.08, 36.76], [4.1, 5.74, 35.07], [2.96, 4.42, 33.41], [2.38, 6.07, 33.41], [4.15, 5.76, 31.86], [5.26, 2.42, 43.4], [4.68, 4.08, 43.4], [-1.64, 3.75, 41.75], [5.26, 2.42, 40.09], [4.68, 4.08, 40.09], [-1.65, 3.75, 38.43], [5.26, 2.42, 36.76], [4.68, 4.08, 36.76], [-1.65, 3.74, 35.09], [5.26, 2.41, 33.44], [4.68, 4.07, 33.45], [-1.64, 3.74, 31.96]], "relaxed_positions_A": [[0.01, 2.33, 7.0], [2.02, 1.17, 8.27], [2.01, 1.16, 11.06], [0.0, 2.32, 12.33], [2.01, 1.16, 15.46], [0.0, 2.32, 16.73], [0.0, 2.32, 19.52], [2.01, 1.16, 20.79], [0.0, 2.32, 23.92], [2.0, 1.17, 25.27], [4.07, 2.32, 27.52], [1.75, 3.11, 29.86], [-2.01, 5.82, 7.0], [0.01, 4.66, 8.27], [0.0, 4.65, 11.06], [-2.01, 5.81, 12.33], [0.0, 4.65, 15.46], [-2.01, 5.81, 16.73], [-2.01, 5.81, 19.52], [0.0, 4.65, 20.79], [-2.01, 5.81, 23.92], [0.0, 4.66, 25.26], [2.08, 5.76, 27.44], [0.35, 6.51, 29.87], [4.03, 2.33, 7.0], [6.04, 1.17, 8.27], [6.04, 1.16, 11.06], [4.03, 2.32, 12.33], [6.04, 1.16, 15.46], [4.03, 2.32, 16.73], [4.03, 2.32, 19.52], [6.04, 1.16, 20.79], [4.03, 2.32, 23.92], [6.03, 1.15, 25.26], [0.03, 2.31, 27.44], [5.0, 4.07, 29.86], [2.02, 5.82, 7.0], [4.03, 4.66, 8.27], [4.03, 4.65, 11.06], [2.01, 5.81, 12.33], [4.03, 4.65, 15.46], [2.01, 5.81, 16.73], [2.01, 5.81, 19.52], [4.03, 4.65, 20.79], [2.01, 5.81, 23.92], [4.04, 4.64, 25.26], [-1.98, 5.81, 27.5], [7.61, 0.43, 29.86], [0.65, 6.42, 43.41], [4.1, 1.11, 43.41], [5.83, 0.77, 41.76], [0.65, 6.42, 40.1], [4.1, 1.11, 40.11], [5.83, 0.78, 38.44], [0.65, 6.42, 36.77], [4.1, 1.11, 36.77], [5.83, 0.78, 35.11], [0.65, 6.44, 33.44], [4.09, 1.12, 33.41], [5.85, 0.75, 31.77], [2.38, 1.44, 43.41], [1.8, 3.1, 43.41], [3.53, 2.77, 41.76], [2.38, 1.44, 40.1], [1.8, 3.1, 40.11], [3.53, 2.77, 38.44], [2.38, 1.44, 36.77], [1.8, 3.1, 36.77], [3.53, 2.77, 35.11], [2.37, 1.45, 33.42], [1.82, 3.11, 33.42], [3.51, 2.8, 31.79], [-2.22, 5.42, 43.41], [1.23, 0.11, 43.41], [-1.07, 6.75, 41.76], [-2.22, 5.43, 40.1], [1.23, 0.11, 40.11], [-1.07, 6.75, 38.44], [-2.22, 5.43, 36.77], [1.23, 0.11, 36.77], [-1.08, 6.76, 35.12], [-2.23, 5.42, 33.45], [1.2, 0.12, 33.43], [-1.06, 6.75, 31.93], [0.08, 3.43, 43.41], [-0.5, 5.09, 43.41], [1.23, 4.76, 41.76], [0.08, 3.43, 40.1], [-0.5, 5.09, 40.11], [1.23, 4.76, 38.44], [0.08, 3.43, 36.77], [-0.5, 5.09, 36.77], [1.24, 4.77, 35.1], [0.1, 3.43, 33.43], [-0.49, 5.1, 33.45], [1.17, 4.77, 31.8], [7.56, 0.44, 43.41], [-1.07, 2.1, 43.41], [0.65, 1.77, 41.76], [7.55, 0.44, 40.1], [-1.07, 2.1, 40.11], [0.65, 1.77, 38.44], [7.55, 0.44, 36.77], [-1.07, 2.1, 36.77], [0.65, 1.77, 35.13], [7.54, 0.44, 33.42], [-1.06, 2.1, 33.42], [0.65, 1.77, 31.8], [2.96, 4.43, 43.41], [2.38, 6.09, 43.41], [4.1, 5.75, 41.76], [2.95, 4.43, 40.1], [2.38, 6.09, 40.11], [4.1, 5.76, 38.44], [2.95, 4.43, 36.77], [2.38, 6.09, 36.77], [4.09, 5.75, 35.1], [2.95, 4.43, 33.38], [2.37, 6.1, 33.38], [4.16, 5.75, 31.81], [5.26, 2.44, 43.41], [4.68, 4.09, 43.41], [-1.65, 3.76, 41.76], [5.25, 2.44, 40.1], [4.68, 4.1, 40.11], [-1.65, 3.77, 38.44], [5.25, 2.44, 36.77], [4.68, 4.1, 36.77], [-1.64, 3.76, 35.12], [5.26, 2.42, 33.41], [4.68, 4.08, 33.44], [-1.66, 3.77, 31.92]], "largest_force_eV_per_A": 0.025}, "notes_on_the_results": {"warnings": ["The joined cell has rearranged, moving an atom of Se in InSe by 2.5 Å, and another search could end elsewhere."]}, "run_times": ["structure search with the learned potential PET-MAD and D3 (132 atoms): 288 s on 16 vCPUs (AMD EPYC).", "r²SCAN+rVV10 potentials and edges of a bulk crystal in our DFT code (8 atoms): 8 s on 16 vCPUs (Intel Xeon).", "HSE06 band edges of a bulk crystal in our DFT code (8 atoms): 14 s on 16 vCPUs (Intel Xeon).", "r²SCAN+rVV10 relaxation of a slab in our DFT code, 3 runs (48 to 132 atoms): 35 to 164 s each on 16 vCPUs (AMD EPYC, Intel Xeon).", "r²SCAN+rVV10 single point of a slab in our DFT code (132 atoms): 470 s on 60 vCPUs (Intel Xeon).", "r²SCAN+rVV10 single point of a slab in our DFT code, 2 runs (48 to 84 atoms): 99 to 120 s each on 16 vCPUs (AMD EPYC)."]}